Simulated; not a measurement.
{"formula": "K5NbO5", "space_group": "C2/c", "property": "Bader charges", "method": {"name": "r²SCAN, with Bader's analysis of the density", "program": "our DFT code", "known_error": "In our tests on over 100 crystals, our DFT code's and VASP's mean charges of an element differed by 0.01 e in the median, and by about 0.3 e at most, in perchlorates, where our DFT code's match a calculation with all the electrons."}, "notes": ["Sites are numbered by element in the order of the structure's list, and are given only where an element's atoms differ by 0.05 e or more.", "A Bader charge is not an oxidation state: in a salt it's usually smaller, and in an alloy it also counts how the atoms share the space.", "Our own script averages the atoms' charges, and gives any maximum of the density on a bond between two like atoms of a non-metal or metalloid to those atoms.", "The remaining notes are on the crystal's structure and ground state.", "In a wide-gap oxide of Ti, V, Nb, Ta, Mo or W, the gap in r²SCAN is typically 0 to 15% below the measured edge of absorption, by our tests."], "values": {"mean_charges_e": {"K": 0.82, "Nb": 2.7, "O": -1.36}, "charges_of_unlike_sites_e": {"O1": -1.34, "O2": -1.39, "O3": -1.34}, "mean_basin_volumes_Å3": {"K": 19.8, "Nb": 10.8, "O": 18.2}}, "structure": {"cell": {"a": 6.88, "b": 11.464, "c": 10.866, "beta": 108.07}, "sites": [["K", "4e", 0, 0.0647, 0.25], ["K", "8f", 0.1074, 0.1383, 0.5436], ["K", "8f", 0.1273, 0.4044, 0.0947], ["Nb", "4e", 0, 0.6518, 0.25], ["O", "4e", 0, 0.8193, 0.25], ["O", "8f", 0.154, 0.351, 0.6201], ["O", "8f", 0.218, 0.433, 0.8713]], "relaxed_in": "r²SCAN", "starting_structure": "a guess, made by putting other elements into another crystal's structure, and relaxing or resizing it with learned potentials"}, "ground_state": {"method": "r²SCAN", "program": "our DFT code", "energy_above_hull_meV_per_atom": 0, "magnetic_order": "none"}, "run_times": {"this_property": ["Our DFT code, r²SCAN single point with Bader charges (22 atoms, 96 k-points): 12 s on 16 vCPUs (Intel Xeon)."]}}